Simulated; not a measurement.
{"formula": "Fr2RbGaF6", "space_group": "Fm-3m", "property": "orbital make-up of the electronic states", "method": {"name": "r²SCAN, with Löwdin's projections of the states", "program": "our DFT code", "known_error": "In our tests on 61 crystals, our DFT code and VASP agreed within 0.05 eV on a centre and 1 point on a share nine times in ten, but another choice of orbitals often changes a share by 10 to 60% of itself, and typically moves a centre by 0.1 eV, or by 0.3 for an early metal's d and 0.7 for a metal's p."}, "notes": ["Our DFT code projects the states on free atoms' orbitals, made orthogonal by Löwdin's method, and our own script averages over energy, so counts and shares are approximate.", "A shell's centre is the mean energy of the middle 80% of its filled states, over all its element's atoms, and its marks are the means around their 10% and 90% points. Its count includes its share of the bonds, so a formally empty shell has one too.", "What a shell has below the lowest energy that is counted, as in the 2s bands of N, O and F, is left out, so its count can be short.", "Energies are from the valence-band top, and states are counted down to −12 eV, or −17 for Rb 4p and Ga 4s. A shell may have gaps between its marks, so its centre is a mean and needn't be a level. Weight in a distant band can pull a mark far out, and the centre too.", "The shares of the highest filled and the lowest empty state are means over any states that are degenerate with them. Those within 0.3 eV can differ, since a flatter band nearby can outweigh that state.", "These states are calculated without spin–orbit coupling, which would split Rb 4p.", "The remaining notes are on the crystal's structure and ground state.", "Nearly all the compounds of Fr from which the hull is built are copies of like elements' compounds, so a missing competing phase is likelier than usual.", "The gap of a halide in r²SCAN is typically 25 to 35% too narrow, by our tests."], "caution": "Some of these results are doubtful; see the notes after them.", "values": {"filled_shells": {"Rb 4p": {"electrons_per_atom": 6.0, "centre_eV": -6.97, "lower_mark_eV": -7.0, "upper_mark_eV": -6.2}, "Ga 4s": {"electrons_per_atom": 0.4, "centre_eV": -4.06, "lower_mark_eV": -4.3, "upper_mark_eV": -3.9}, "Ga 4p": {"electrons_per_atom": 0.6, "centre_eV": -2.43, "lower_mark_eV": -3.6, "upper_mark_eV": -1.9}, "F 2p": {"electrons_per_atom": 5.7, "centre_eV": -0.81, "lower_mark_eV": -2.9, "upper_mark_eV": -0.1}}, "shares_within_0.3_eV_of_the_valence_band_top_percent": {"F 2p": 95, "the rest": 5}, "shares_within_0.3_eV_of_the_conduction_band_bottom_percent": {"Ga 4s": 7, "F 2p": 4, "the rest": 90}, "shares_of_the_highest_filled_state_percent": {"F 2p": 96, "the rest": 4}, "shares_of_the_lowest_empty_state_percent": {"Ga 4s": 6, "F 2p": 2, "the rest": 92}}, "structure": {"cell": {"a": 9.241}, "sites": [["Fr", "8c", 0.25, 0.25, 0.25], ["Rb", "4a", 0, 0, 0], ["Ga", "4b", 0.5, 0.5, 0.5], ["F", "24e", 0.2937, 0, 0]], "relaxed_in": "r²SCAN", "starting_structure": "a guess, made by putting other elements into another crystal's structure, with its cell estimated from like compounds, by learned potentials and a fit to DFT's volumes"}, "ground_state": {"method": "r²SCAN", "program": "our DFT code", "energy_above_hull_meV_per_atom": 0, "magnetic_order": "none"}, "notes_on_the_results": {"notes": ["The highest energy at which Rb 4p holds most of the states is −6.92 eV, and the next band begins 2.70 eV above that.", "The rest of the states lies in shells that aren't named, such as most elements' outer s, or in no orbital, as between the atoms. At the conduction-band bottom it is so large that the named shells are a poor description. Most metals' empty p shells aren't projected on, so their neighbours' counts and shares take in part of that weight."]}, "run_times": {"this_property": ["Our DFT code, r²SCAN single point with density of states (10 atoms, 5×5×5 k-mesh, 11×11×11 k-mesh for the density of states): 12 s on 16 vCPUs (Intel Xeon)."]}}